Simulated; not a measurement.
{"material": "Fm-3m InTe(111) on R-3m RbNdSe₂(0001)", "family": "metals on semiconductors and insulators", "design": {"substrate": "RbNdSe2", "film": "InTe", "fit": 1}, "method": "One abrupt interface between two stoichiometric slabs in vacuum, at 0 K, with the film strained to the substrate. Indices are on the axes of each space group's standard setting. Each crystal was relaxed beforehand in r²SCAN+rVV10 in VASP. The learned potential PET-MAD ranked its faces and endings, and with D3 chose the arrangement, and but for magnetic metals and some other magnets set the film's thinning and inner displacements and each slab's far face, which DFT holds as they are. r²SCAN+rVV10 in our DFT code (PAW, 480 eV, dipole correction) relaxed up to 6 Å on each side of the interface, and the same atoms of each slab alone, for up to three pairs of endings. The values are those of the pair with the highest work of separation less the cost of its two cuts, which is the potential's less what the bare slabs gain in DFT. Band edges are those of the unstrained bulk crystals in HSE06, plus any spin–orbit shift from r²SCAN in VASP, lined up by the atoms' potentials in each slab's middle, and followed to the interface along any field there.", "check_against_measurements": {"summary": "The barriers were compared with published measurements on 249 pairs, whatever face was measured and with a pair's two barriers related by its measured gap, and were 0.45 eV off for electrons and 0.53 for holes (root mean square), with the largest misses on wide gaps. Their differences between two substrates under one metal beat predicting none, though for electrons only narrowly without the gaps of over 5 eV, but those between two metals on one substrate didn't: they were 0.44 eV off against 0.38, though 70% of those measured at 0.2 eV or more had the right sign. The works were compared with those of 62 pairs, mostly from liquid drops on ceramics or glass and then raised by 28% (the median by which the solid metals' calculated surface energies exceed their liquids' measured surface tensions), and were 0.76 J/m² too high on average, most of all on nitrides, SiC and diamond, and their differences were worse than predicting none (1.04 against 0.54 J/m²). The dipole is unchecked. Where two metals' barriers were calculated to differ by 0.65 eV or more, the measured difference was typically a third of that, so a ranking of metals is the calculation's, and may not hold in real contacts. The 25 electron barriers that were calculated at 0.6 eV or less, with 1.5 eV or more for holes, were 0.5 eV too low on average. About a fifth of the library was added after this comparison: most of its magnets, ordered alloys and semimetals, every crystal of over 24 atoms, and those with Pr, Nd or a noble gas. Eleven electron barriers with those metals, seven of them Cr's, were then 0.77 eV off, or 0.43 without Cr on BN, which was 2.2 eV too low. Three more were stopped unfinished.", "properties": {"electron barrier": {"bar": "missed, with an error in a change of substrate of 0.63 eV, against a bar of 0.40 and 1.31 for predicting no change", "least_change_taken_as_resolved": "0.65 eV"}, "hole barrier": {"bar": "missed, with an error in a change of substrate of 0.80 eV, against a bar of 0.40 and 1.71 for predicting no change", "least_change_taken_as_resolved": "0.8 eV"}}, "failed": {"a barrier's change between two metals on one substrate": "an error of 0.44 eV, against a bar of 0.40 and 0.38 for predicting no change", "work of separation": "an error in a change of 1.04 J/m², against a bar of 0.45 and 0.54 for predicting no change"}}, "known_limit": "Against measurements of liquid metals on crystals with a gap, this method's works of separation did worse than predicting no change. They are those of ideal, clean faces, and can be many times the measured ones, above all on diamond, SiC and nitrides.", "warnings": ["The 4f electrons of Nd are held in the core, as for a trivalent atom, by pslibrary's PAW files with an added f projector that was set by agreement with VASP.", "In real RbNdSe₂, 4f levels can lie inside this gap, which may then be narrower, and neither code has them.", "Nothing tests how far the two crystals would react in time, or whether this interface could be grown. Other faces, endings or oxygen contents can give very different values."], "caution": "Some of these results are doubtful; see the notes after them.", "substrate": {"formula": "RbNdSe2", "space_group": "R-3m", "lattice_lengths_A": [4.344, 4.344, 23.773], "face": "(0001)", "cells_in_the_ending": 2, "outer_planes_before_relaxing": "Rb, Se₂ at 2.4 Å", "on_the_relaxed_bare_face": "each element's outermost atom lies at a depth of 0.0 Å for Rb, 2.0 Å for Se and 3.6 Å for Nd", "hse06_gap_eV": 2.51, "r2scan_rvv10_gap_without_spin_orbit_coupling_eV": 2.18, "spin_orbit_coupling_included": true, "bare_ionisation_energy_eV": 2.2, "bare_electron_affinity_eV": -0.31}, "film": {"formula": "InTe", "space_group": "Fm-3m", "lattice_lengths_A": [6.197, 6.197, 6.197], "face": "(111)", "cells_in_the_ending": 1, "outer_planes_before_relaxing": "Te, In at 1.8 Å", "on_the_relaxed_bare_face": "each element's outermost atom lies at a depth of 0.0 Å for Te and 1.4 Å for In", "note": "The lattice lengths are the unstrained crystal's, and the bare levels the strained film's.", "bare_work_function_eV": 5.02}, "fit": "2 cells of InTe(111) on 2 of RbNdSe₂(0001), with [10-1] along [11-20], in 32.7 Å² and 40 atoms; the film is strained by −0.9% and −0.9% in the plane and +1.1% along its normal", "values": {"electron_barrier_eV": 2.46, "hole_barrier_eV": 0.05, "work_of_separation_J_per_m2": 0.32, "shortest_distance_across_A": 3.78, "interface_dipole_eV": 2.87}, "standard_errors": {"electron_barrier_eV": 0.2, "hole_barrier_eV": 0.2, "interface_dipole_eV": 0.2}, "definitions": {"electron_barrier_eV": "The substrate's conduction edge less the Fermi level.", "hole_barrier_eV": "The Fermi level less the substrate's valence edge.", "work_of_separation_J_per_m2": "The energy to part the interface into two relaxed slabs, with the film still strained.", "shortest_distance_across_A": "The shortest distance between an atom of the substrate and one of the film.", "interface_dipole_eV": "How far joining raises the film's levels against the substrate's, from where a common vacuum level puts them.", "standard_errors": "Rough allowances for tied endings, a field in a slab, charge in r²SCAN's bands or a semimetal's gap on the k-mesh. They aren't statistical, and leave out the method's own error."}, "search": ["the learned potential PET-MAD, with D3's dispersion, relaxed 32 placings of 2 pairs of endings, and has a work of separation of 0.51 J/m² for this one", "RbNdSe₂(0001) is made neutral by a partly filled outer plane, and ends, before relaxing and in 2 cells of its face, in Rb, Se₂ at 2.4 Å", "InTe ends, before relaxing and in one cell of its face, in Te, In at 1.8 Å", "the potential has no spin, and was given La in place of Nd"], "other_endings": ["in the same DFT with InTe ending in In, Te at 1.8 Å, which ranks 0.10 J/m² behind: electron barrier 2.44 eV, hole barrier 0.06 eV, dipole +1.94 eV and work of separation 0.22 J/m², with a bare work function of 4.08 eV for InTe and In–Rb nearest across (its joined cell's furthest atom, of Rb, moved 0.29 Å; less sure, for charge in r²SCAN's own bands)"], "bonding": "shortest distance across 3.78 Å (Te–Rb, the film's atom first); contacts within 1.17 times their covalent radii and 0.7 Å of both atoms' shortest: Te–Rb 9.2 per nm² at 3.78–3.83 Å", "structure": {"cell_A": [[-2.172, 3.762, 0.0], [-6.516, -3.762, 0.0], [0.0, 0.0, 51.84]], "symbols": "Rb Se Se Nd Nd Se Se Rb Rb Se Se Nd Nd Se Se Rb Rb Se Se Nd Nd Se Se Rb In Te In Te In Te In Te In Te In Te In Te In Te", "substrate_atoms": 24, "positions_from_the_learned_potential_A": [[-4.37, -0.02, 6.55], [-6.52, -1.26, 8.62], [-2.18, -1.25, 8.59], [-2.16, 1.26, 10.24], [-4.36, -2.52, 10.27], [-4.34, -0.0, 11.91], [-8.69, -0.0, 11.91], [-4.34, 2.51, 14.26], [-6.52, -1.25, 14.26], [-6.52, 1.25, 16.61], [-2.17, 1.25, 16.61], [-8.69, -0.0, 18.22], [-4.34, -0.0, 18.22], [-4.34, 2.51, 19.83], [-6.52, -1.25, 19.83], [-2.17, 1.25, 22.19], [-6.52, 1.25, 22.19], [-4.36, -0.01, 24.44], [-6.5, -3.75, 24.45], [-6.53, -1.26, 26.17], [-4.33, 2.51, 26.11], [-2.18, 1.25, 27.7], [-4.34, -2.5, 27.73], [-4.34, 0.0, 29.94], [-2.29, 1.23, 45.29], [-2.28, -1.28, 43.32], [-4.46, -0.02, 41.51], [-2.28, 1.23, 39.67], [-2.28, -1.28, 37.86], [-4.46, -0.02, 36.15], [-2.25, 1.23, 34.17], [-2.27, -1.29, 32.73], [-4.46, -2.53, 45.29], [-6.63, -1.28, 43.32], [-0.11, -0.02, 41.51], [-4.46, -2.53, 39.67], [-6.63, -1.28, 37.86], [-0.11, -0.02, 36.14], [-4.48, -2.57, 34.11], [-6.63, -1.3, 32.63]], "relaxed_positions_A": [[-4.37, -0.02, 6.55], [-6.52, -1.26, 8.62], [-2.18, -1.25, 8.59], [-2.16, 1.26, 10.24], [-4.36, -2.52, 10.27], [-4.34, 0.0, 11.91], [-8.69, 0.0, 11.91], [-4.34, 2.51, 14.26], [-6.52, -1.25, 14.26], [-6.52, 1.25, 16.61], [-2.17, 1.25, 16.61], [-8.69, 0.0, 18.22], [-4.34, 0.0, 18.22], [-4.34, 2.51, 19.83], [-6.52, -1.25, 19.83], [-2.17, 1.25, 22.19], [-6.52, 1.25, 22.19], [-4.35, -0.0, 24.5], [-6.5, -3.75, 24.51], [-6.53, -1.26, 26.16], [-4.33, 2.52, 26.12], [-2.18, 1.25, 27.69], [-4.34, -2.5, 27.71], [-4.34, 0.01, 29.88], [-2.35, 1.19, 45.31], [-2.34, -1.32, 43.34], [-4.51, -0.07, 41.53], [-2.34, 1.19, 39.69], [-2.34, -1.32, 37.88], [-4.5, -0.06, 36.19], [-2.24, 1.24, 34.2], [-2.24, -1.27, 32.74], [-4.52, -2.57, 45.31], [-6.69, -1.32, 43.34], [-0.17, -0.07, 41.53], [-4.51, -2.57, 39.69], [-6.69, -1.32, 37.88], [-0.15, -0.06, 36.19], [-4.45, -2.54, 34.14], [-6.6, -1.28, 32.69]], "largest_force_eV_per_A": 0.028}, "notes_on_the_results": {"warnings": ["RbNdSe₂'s bare levels, and so the dipole, are those of its partly filled plane, and may be far from a real surface's. So may the line-up, where the crystals hardly bond.", "The Fermi level has reached r²SCAN's own valence band, whose carriers hold it back, so the barriers are less sure. The edges are read just behind the relaxed atoms."]}, "run_times": ["structure search with the learned potential PET-MAD and D3 (40 atoms): 81 s on 16 vCPUs (AMD EPYC).", "r²SCAN+rVV10 potentials and edges of a bulk crystal in our DFT code (4 atoms): 5 s on 16 vCPUs (AMD EPYC).", "HSE06 band edges of a bulk crystal in our DFT code (4 atoms): 32 s on 16 vCPUs (AMD EPYC).", "r²SCAN+rVV10 relaxation of a slab in our DFT code, 5 runs (16 to 40 atoms): 35 to 145 s each on 16 vCPUs (AMD EPYC).", "r²SCAN+rVV10 single point of a slab in our DFT code, 5 runs (16 to 40 atoms): 16 to 242 s each on 16 vCPUs (AMD EPYC, Intel Xeon)."]}